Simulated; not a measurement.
{"formula": "Sr2EuTl3", "space_group": "P4/mmm", "property": "Bader charges", "method": {"name": "r²SCAN, with Bader's analysis of the density", "program": "our DFT code", "known_error": "In our tests on over 100 crystals, our DFT code's and VASP's mean charges of an element differed by 0.01 e in the median, and by about 0.3 e at most, in perchlorates, where our DFT code's match a calculation with all the electrons."}, "notes": ["Sites are numbered by element in the order of the structure's list, and are given only where an element's atoms differ by 0.05 e or more.", "A Bader charge is not an oxidation state: in a salt it's usually smaller, and in an alloy it also counts how the atoms share the space.", "Our own script averages the atoms' charges, and gives any maximum of the density on a bond between two like atoms of a non-metal or metalloid to those atoms.", "Electrons between the atoms, as in an electride, count as an atom's unless the density has a maximum there.", "The values leave out spin–orbit coupling.", "The remaining notes are on the crystal's structure and ground state.", "r²SCAN puts Eu's filled 4f levels too high, which narrows the gap of a compound of divalent Eu or closes it, and its volume can be 5% too small.", "r²SCAN can choose the wrong magnetic order in a metal."], "values": {"mean_charges_e": {"Sr": 1.3, "Eu": 1.19, "Tl": -1.26}, "charges_of_unlike_sites_e": {"Tl1": -1.31, "Tl2": -1.24}, "mean_basin_volumes_Å3": {"Sr": 21.9, "Eu": 23.4, "Tl": 43.0}}, "structure": {"cell": {"a": 4.024, "c": 12.111}, "sites": [["Sr", "2g", 0, 0, 0.3295], ["Eu", "1a", 0, 0, 0], ["Tl", "1d", 0.5, 0.5, 0.5], ["Tl", "2h", 0.5, 0.5, 0.1586]], "relaxed_in": "r²SCAN", "starting_structure": "a guess, made by putting other elements into another crystal's structure, and relaxing or resizing it with learned potentials"}, "ground_state": {"method": "r²SCAN", "program": "our DFT code", "energy_above_hull_meV_per_atom": 2, "magnetic_order": "antiferromagnetic"}, "run_times": {"this_property": ["Our DFT code, r²SCAN single point with Bader charges (12 atoms, 216 k-points, spin-polarised): 38 s on 16 vCPUs (Intel Xeon)."]}}